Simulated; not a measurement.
{"material": "A monolayer of CuInP₂S₆, of CuInP₂S₆'s type, with 180° walls", "series": ["180° walls in a monolayer of CuInP₂S₆: the biaxial strain changes", "180° walls in monolayers of CuInP₂S₆'s type, with Cu, X and S: the element X changes", "180° walls in monolayers of CuInP₂S₆'s type, with Cu, In and X: the element X changes"], "method": "Plane-wave PAW DFT in VASP, with static nuclei and no spin or spin–orbit coupling, for a free-standing layer. The layer's type of structure is assumed, and it may never have been made in that form. Stripes of the two polarities, with two uncharged walls along the first lattice vector, are relaxed in r²SCAN+rVV10, PBEsol and LDA, each on its own uniform layer's lattice, at 600 eV and 5×2 k-points in the wider cell. The starts aren't shaken, so a wall may be at a minimum or at the top of its barrier to motion, and no reconstruction was searched for. The FFT grids are set by hand, so that compared runs share them, and VASP warns wherever one is under its accurate size.", "definitions": "The cell is hexagonal, with 10 atoms. The polar shift is the height of the mobile ion (Cu or Ag) over the middle of the chalcogens' two planes. A wall's energy is half the stripes' over the uniform layer's in the same cell, per length, and is negative if stripes are preferred. The stripes' stray fields and the layer's bending add to it, so it goes on changing with their width. It's a lone wall's only where the stripes reach nearly the whole uniform shift. Its width is twice the uniform shift over the steepest gradient between rows, and so can't be much under their spacing.", "known_errors": ["These walls weren't checked against measurements. Their energy follows the depth of the polar well, which differs widely between the methods."], "walls that start between two rows of mobile ions, in a period of 2 cells": {"energy_of_a_wall_meV_per_A": {"r²SCAN+rVV10": -6.15, "PBEsol": -3.67, "LDA": -0.8}, "share_of_the_uniform_shift_that_the_stripes_reach": {"r²SCAN+rVV10": 1.01, "PBEsol": 1.01, "LDA": 1.01}, "r²SCAN+rVV10": {"distance_between_walls_A": 5.3, "polar_shift_of_each_row_A": [-1.381, 1.381], "polar_shift_with_no_walls_A": 1.361}}, "walls that start between two rows of mobile ions, in a period of 4 cells": {"energy_of_a_wall_meV_per_A": {"r²SCAN+rVV10": -7.76, "PBEsol": -5.48, "LDA": -3.04}, "width_A": {"r²SCAN+rVV10": 5.3, "PBEsol": 5.3, "LDA": 5.2}, "share_of_the_uniform_shift_that_the_stripes_reach": {"r²SCAN+rVV10": 1.01, "PBEsol": 1.01, "LDA": 1.01}, "r²SCAN+rVV10": {"distance_between_walls_A": 10.5, "polar_shift_of_each_row_A": [-1.37, 1.38, 1.37, -1.38], "polar_shift_with_no_walls_A": 1.361}}, "methods_agree_on_its_energy's_sign": "yes", "r²SCAN+rVV10_structure_of_the_wider_stripes_with_walls_between_two_rows_of_mobile_ions": {"cell_A": [[5.2712, -3.0433, 0.0], [21.0846, 12.1732, 0.0], [0.0, 0.0, 18.0]], "fractional_positions": {"Cu": "0.3361 0.0824 0.4204; 0.3337 0.3346 0.5861; 0.3343 0.5824 0.5796; 0.3280 0.8346 0.4139", "In": "0.6578 0.1661 0.5068; 0.6712 0.4165 0.4971; 0.6778 0.6661 0.4932; 0.6630 0.9165 0.5029", "P": "0.9973 0.9991 0.5552; 0.9967 0.0007 0.4314; 0.0081 0.2490 0.5693; 0.0033 0.2510 0.4453; 0.0007 0.5007 0.5686; 0.0062 0.4991 0.4448; 0.9928 0.7510 0.5547; 0.9960 0.7490 0.4307", "S": "0.0110 0.0768 0.5865; 0.6885 0.0848 0.3990; 0.6672 0.0038 0.5832; 0.9679 0.9243 0.3965; 0.3087 0.9169 0.5832; 0.3314 0.9938 0.3976; 0.9748 0.3340 0.6018; 0.6770 0.3283 0.4154; 0.6928 0.2450 0.6037; 0.9791 0.1731 0.4115; 0.3231 0.1703 0.6012; 0.3231 0.2496 0.4154; 0.9723 0.5848 0.6010; 0.6817 0.5768 0.4135; 0.6935 0.4938 0.6024; 0.0238 0.4169 0.4168; 0.3347 0.4243 0.6035; 0.3176 0.5038 0.4168; 0.0098 0.8283 0.5846; 0.6891 0.8340 0.3982; 0.6786 0.7496 0.5846; 0.9958 0.6703 0.3988; 0.3285 0.6731 0.5885; 0.3271 0.7450 0.3963"}}, "run_times": ["r²SCAN+rVV10 relaxation in VASP, 11 runs (10 to 40 atoms): 359 to 4,144 s each on 32 vCPUs (AMD EPYC, Intel Xeon).", "r²SCAN+rVV10 relaxation in VASP (10 atoms): 433 s on 16 vCPUs (Intel Xeon).", "PBEsol relaxation in VASP (10 atoms): 445 s on 8 vCPUs (AMD EPYC).", "PBEsol relaxation in VASP, 4 runs (10 to 20 atoms): 288 to 1,915 s each on 16 vCPUs (AMD EPYC, Intel Xeon).", "PBEsol relaxation in VASP, 5 runs (40 atoms): 479 to 2,379 s each on 32 vCPUs (AMD EPYC).", "LDA relaxation in VASP (10 atoms): 532 s on 8 vCPUs (AMD EPYC).", "LDA relaxation in VASP, 3 runs (10 to 20 atoms): 245 to 1,732 s each on 16 vCPUs (AMD EPYC).", "LDA relaxation in VASP, 6 runs (40 atoms): 683 to 2,239 s each on 32 vCPUs (AMD EPYC, Intel Xeon)."]}